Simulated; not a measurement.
{"formula": "LaAgTeSe", "space_group": "P2_1/c", "property": "effective masses", "method": {"name": "r²SCAN+rVV10 without spin–orbit coupling or phonons, as the bare bands' conductivity masses, averaged over each edge's carriers at 300 K", "program": "The DFT code and BoltzTraP2 26.3.1", "known_error": "In our tests against HSE06 with spin–orbit coupling, r²SCAN's mean masses were 8% off for the electrons of 12 semiconductors and 13% off for the holes of nine, which were mostly too light."}, "notes": ["A carrier's mass is the harmonic mean over directions.", "The distance to the next band is the least at one k-point, among the states within 0.1 eV of the edge.", "Spin–orbit coupling on its heavy atoms can change the masses markedly.", "The remaining notes are on the crystal's structure and ground state.", "r²SCAN+rVV10 puts Cu's and Ag's filled d levels too high, so such a compound's gap is typically 0.6 to 1.1 eV too narrow, and can close.", "With spin–orbit coupling a gap in r²SCAN+rVV10 is usually too narrow, so it needn't be nearer the real one than the gap without."], "values": {"electron_mass_mₑ": 0.38, "electron_masses_by_direction_mₑ": {"at 14° from [101]": 0.22, "along b": 0.39, "at 22° from [10−1]": 1.4}, "electron_density_of_states_mass_mₑ": 0.47, "effective_density_of_conduction_states_at_300_K_per_cm3": 8.1e+18, "conduction_bottom_at": "Γ", "distance_to_the_next_conduction_band_eV": 0.8, "hole_mass_mₑ": 0.48, "hole_masses_by_direction_mₑ": {"at 5° from [101]": 0.25, "at 13° from [10−1]": 0.8, "along b": 0.88}, "hole_density_of_states_mass_mₑ": 0.54, "effective_density_of_valence_states_at_300_K_per_cm3": 9.9e+18, "valence_top_at": "Γ", "distance_to_the_next_valence_band_eV": 0.03}, "structure": {"cell": {"a": 6.791, "b": 7.99, "c": 7.862, "beta": 95.3}, "sites": [["Ag", "4e", 0.0506, 0.1728, 0.0324], ["La", "4e", 0.3396, 0.5331, 0.2164], ["Te", "4e", 0.1354, 0.5909, 0.7872], ["Se", "4e", 0.4269, 0.2273, 0.9965]], "relaxed_in": "r²SCAN+rVV10", "starting_structure": "a guess, made by putting other elements into another crystal's structure, and relaxing or resizing it with learned potentials"}, "ground_state": {"method": "r²SCAN+rVV10", "program": "dft", "energy_above_hull_meV_per_atom": 0, "magnetic_order": "none"}, "run_times": {"this_property": ["r²SCAN+rVV10 single point with band energies, 6 runs (16 atoms, 60 k-points): from 16 s (bands at 44 k-points) to 53 s (bands at 320 k-points) on 16 vCPUs (AMD EPYC), summing to 3.5 min.", "BoltzTraP2, band interpolation and Boltzmann transport (16 atoms, 4 bands, 658 irreducible k-points): 18 s on 4 vCPUs (AMD EPYC).", "Together these used 57 vCPU-minutes."]}}